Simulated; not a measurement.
{"reaction": "RhHF5 + H2 → RhH2F4 + HF", "what": "Hydrogenolysis in the gas: one H of H2 takes the place of F on Rh, and that leaves with the other.", "about": "One reaction of two uncharged molecules in the gas. The first is a precursor for atomic layer or chemical vapour deposition, a fragment of one or the product of its earlier exchanges, and the other a co-reactant, etchant, by-product or radical that it may meet. Such reactions run where doses overlap, and are only analogues of those on a surface. The reaction was listed by rule, so the same pair may react faster in another way, and its molecules may never have been made. Each is taken as a monomer, though some, such as BH3 and many of Al's, dimerise. Formulas show which atoms are joined, and no multiple bonds.", "method": {"program": "PySCF 2.15.1, in Gaussian basis sets with density fitting. Elements beyond Kr have scalar-relativistic core potentials, and lighter ones no relativity.", "search": "The learned potential OrbMol-v2 searched each molecule's shapes, conformers and spins. It sought the path from random guesses with the bonds half made, and by drawing the free molecules together, and followed each saddle down on both sides. Isomers of one complex are taken to interconvert freely.", "structures": "The lowest few forms of each molecule and the lowest path's saddles were relaxed in ωB97X-D3(BJ), in def2-TZVP with def2-SVP on C and H. So were that path's intermediates, and the reactants' complex and the deepest one where the potential binds them by over 34 kJ/mol, in one whole spin. That functional also gave the harmonic vibrations (by finite differences), the dipoles, the Mayer bond orders and the Hirshfeld charges, whose free atoms are spherical, spin-restricted Hartree–Fock ones.", "energies": "Single points on those structures in def2-TZVPD, with no counterpoise correction. ωB97M-V is the main method, and each molecule has the spin that is lowest in it. Open shells are unrestricted, and so is a singlet saddle, pair's complex or molecule with a partly filled d shell, where ωB97X-D3(BJ) finds that lower. Those states were tested for stability only in that functional, from which the others start. The d⁰ molecules of Cr, Ru and Os were tested too, unless a doubt says otherwise, but are taken as open shells only where all four functionals prefer that by 8 kJ/mol or more, since exact exchange favours it. Other singlet molecules are restricted and untested. r²SCAN has no exact exchange, and usually puts barriers too low. Spin–orbit coupling is left out, but for the levels of free O, OH and halogen atoms, which are from separate first-order PBE0 runs in our DFT code.", "CCSD(T)": "On restricted Hartree–Fock orbitals with a frozen core, in def2-TZVPP, plus MP2's change on going to def2-QZVPP. It isn't extrapolated to a complete basis. Transition metals' outer s and p shells, and the d shells of Ga to Br and In to I, are correlated in these valence bases with no counterpoise correction, which overbinds their saddles and complexes (by up to 26 kJ/mol, or 39%, in a few tests in MP2).", "thermal_terms": "Ideal gases at 1 bar, of rigid rotors with unscaled harmonic vibrations, each in one conformer. The entropy of modes under about 100 cm⁻¹ is damped by Grimme's formula. All the methods share these terms."}, "known_errors": ["Against measurements on small molecules, ωB97M-V missed three of our five marks. Its reaction enthalpies are off by 7 kJ/mol on average (8%) in 27 cases with no transition metal, which passed, and by 20 (24%) in 14 with one, which missed. Its 16 rates of abstraction are off threefold on average, which passed. Its 12 other rates are off twentyfold, and their changes between like cases by 106%, which missed. The worst are its only two of transition metals: Ti(NMe2)4 with NH3 is ten million times too slow, for no known reason, and Fe(CO)4 with H2, which changes spin, 20,000 times too fast. Its 20 activation energies are off by 7 kJ/mol (42%), which missed. In that order CCSD(T), which lacks that Ti case, is off by 6%, 16%, elevenfold, eightfold and 21%. Four more cases have no calculated rate. Nearly all the rates are of silanes and germanes, and none is of Mo, W, Ru, Rh or Ir, nor of an exchange between centres, a silylation, an addition to an oxo or a transfer of O.", "In 47 random cases with a rate, most of them small, a separate search from other random starts gave one over ten times higher in 1 (2%), by 300,000 times, and over ten times lower in 2.", "DFT refines only the potential's lowest saddle for a stage, unless that fails. "], "caution": "Some of these results are doubtful; see the notes after them.", "molecules": {"RhHF5": {"spin": "quartet", "other_spins_over_it_kJ_mol": {"doublet, as one determinant that mixes spins (⟨S²⟩ is 1.76 in ωB97M-V), so the pure spin's gap can be far from this": {"ωB97M-V": 28.7, "PW6B95-D3(BJ)": 49.9, "PBE0-D3(BJ)": 57.0, "r²SCAN-D4": 146.2}}, "reacting_bonds": ["Rh–F 1.90 Å, order 0.77"], "charges_e": ["Rh +0.92"], "dipole_D": 2.24, "symmetry_number": 1}, "H2": {"spin": "singlet", "reacting_bonds": ["H–H 0.76 Å, order 1.00"], "dipole_D": 0.0, "symmetry_number": 2}, "RhH2F4": {"spin": "quartet", "reacting_bonds": ["Rh–H 1.51 Å, order 0.87"], "charges_e": ["Rh +0.77"], "dipole_D": 0.02, "symmetry_number": 4}, "HF": {"spin": "singlet", "reacting_bonds": ["H–F 0.93 Å, order 0.97"], "dipole_D": 1.9, "symmetry_number": 1}}, "reaction_enthalpy_at_298_K_kJ_mol": {"ωB97M-V": -91.7, "PW6B95-D3(BJ)": -77.4, "PBE0-D3(BJ)": -78.0, "r²SCAN-D4": -3.3, "CCSD(T)": -113.5, "range": "110.2 kJ/mol, 151% of their mean size", "signs": "agree"}, "of_which_zero_point_kJ_mol": -3.4, "reaction_entropy_at_298_K_J_mol_K": 30.9, "ωB97M-V_reaction_free_energy_at_1_bar_kJ_mol": {"100 °C": -103.5, "200 °C": -106.9, "300 °C": -110.5, "400 °C": -114.1}, "paths": [{"whole_spin": "quartet", "tries": 240, "path": "None was found, which doesn't show that the reaction is slow."}], "doubts": ["Some of these results are doubtful; see the notes after them."], "notes_on_the_results": {"caution": ["No doublet minimum was found for RhH2F4. In ωB97X-D3(BJ) every such start rearranged, the best to a form at least 426 kJ/mol lower, in which a new F–H bond has formed. So the values below are for a high-lying quartet, and not for what the pair would really form."], "doubts": ["CCSD(T) is unsure for RhHF5, whose T1 diagnostic is 0.085.", "In ωB97X-D3(BJ) RhHF5 has a doublet form at least 350 kJ/mol lower, in which a new F–H bond has formed and a ligand has left the Rh, so it may not last.", "In ωB97X-D3(BJ) RhH2F4 has a doublet form at least 426 kJ/mol lower, in which a new F–H bond has formed, so it may not last."]}, "run_times": ["search over shapes, conformers and spins, with the learned potential OrbMol-v2, 4 runs (2 to 7 atoms): 12 to 30 s each on 4 vCPUs (AMD EPYC, Intel Xeon).", "ωB97X-D3(BJ) relaxations and vibrations, and single points in four functionals, in PySCF, 2 runs (7 atoms): 3,082 to 6,149 s each on 16 vCPUs (AMD EPYC).", "ωB97X-D3(BJ) relaxations and vibrations, and single points in four functionals, in PySCF, 2 runs (2 atoms): 8 to 10 s each on 4 vCPUs (AMD EPYC).", "search for a reaction's path, with the learned potential OrbMol-v2, 2 runs (9 atoms): 174 to 321 s each on 16 vCPUs (AMD EPYC).", "CCSD(T) in a triple-zeta basis, and MP2 in that and a quadruple-zeta one, in PySCF, 2 runs (7 atoms): 2,745 to 5,362 s each on 16 vCPUs (AMD EPYC).", "CCSD(T) in a triple-zeta basis, and MP2 in that and a quadruple-zeta one, in PySCF, 2 runs (2 atoms): 4 s each on 4 vCPUs (AMD EPYC)."]}